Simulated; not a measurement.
{"property": "how strain changes a point defect's energies", "host": "α-Al2O3", "formula": "Al2O3", "defect": "Cl on a site of O paired with a vacancy of O", "symbol": "Cl_O–v_O", "method": "Plane-wave PAW DFT, in a supercell of 190 sites with one k-point away from Γ, Gaussian smearing of 0.01 eV and no symmetry, at 0 K and without vibrations, dispersion or spin–orbit coupling. Each charge starts from its own lowest site, structure and spin, which a search of many sites, rebonded shapes and random moves had found in r²SCAN and HSE06, without strain and with an older build. HSE06 relaxed the atoms to 0.005 eV/Å without strain, and to 0.01 at each strain of the series. DD-r²SCAN and r²SCAN each moved the atoms again, without strain. Each method has its own lattice and elastic constants, and its cutoff's middle is 510 eV in HSE06, 570 eV in DD-r²SCAN and 570 eV in r²SCAN. DD-r²SCAN is a dielectric-dependent global hybrid on r²SCAN, whose 32.2% of exact exchange is the inverse of r²SCAN's optical permittivity. G₀W₀ gives only the slope of the host's gap, on r²SCAN's orbitals and lattice and among 4×4×4 k-points. Each relaxed cell was searched for lower electronic states, with an open shell's net spin held. A strained one starts from the unstrained structure and magnetic order, so another form may come lower under strain. Dipoles come from the stress less the perfect supercell's, averaged over the defect's own symmetry. Charged formation energies have Kumagai and Oba's correction, with r²SCAN's static permittivity and its slope in the strain. Their dipoles take the band edge's own slope, in place of the program's estimated offset.", "known_error": "Against measurements, and as a share of their mean size, HSE06 missed the volumes of 12 dopants in Si, Ge, GaAs and diamond by 20% on average, the pressure shifts of 16 levels in Si, Ge, GaAs and InP by 19%, and the traceless dipoles of 6 defects in Si and diamond by 26%, with every clear sign right. Most of those levels' shifts are largely the band's own. No other host was checked, and so no oxide or nitride.", "definitions": "Strain and stress are positive in tension. The conventional cell's a lies along x and its b in the plane of x and y, and tensors are listed as xx, yy, zz, yz, xz and xy. The elastic dipole is minus the formation energy's slope in the strain, with the atoms' chemical potentials fixed. The relaxation volume is that energy's slope in the pressure, where 1 Å³ is 6.24 meV/GPa. It's the crystal's change of volume at a fixed number of sites. An atom's listed neighbours are only its nearest, and may leave out bonds that are over about a tenth longer. So these volumes and the series leave out the new site that a vacancy's atom may take elsewhere, which its formation volume and enthalpy would include. A charged defect's values depend on where its electrons go, and have the Fermi level tied to the valence band's top unless they name the conduction band. Where a strain splits either edge, dipoles and slopes take its mean, while the series takes the highest valence state and the lowest conduction one. Under biaxial strain the crystal is a film on the named plane with a free face, and under uniaxial stress a bar along the named direction with free sides, both by linear elasticity. Slopes are for the printed orientation under each equivalent plane or direction. The series takes at each sign the one that lowers the energy most, as if the defect could turn. Each charge is oriented and turned by itself, so the difference of two charges' printed slopes needn't be a level's. The values hold only for the printed form and its copies under the host's symmetry. Any form on an unlike site or along an unlike bond wasn't strained, though it can lie close in energy and have slopes of the other sign.", "notes": ["At the charge +2: In the search this pair lay above its separated parts at every Fermi level, so it isn't bound, and would last only while they can't move.", "By the search it can also take the charge -2, -1 and +3, at which it wasn't strained.", "All the methods share a supercell and k-point that needn't have the host's symmetry. Where an unpaired electron has nearly equal orbitals to choose from, that can pick one or turn the dipole."], "host_crystal": {"space_group": "R-3c", "a_b_c_Å": {"HSE06": [4.753, 4.753, 12.98], "DD-r²SCAN": [4.719, 4.719, 12.89], "r²SCAN": [4.759, 4.759, 12.996]}, "volume_per_atom_Å3": {"HSE06": 8.46, "DD-r²SCAN": 8.29, "r²SCAN": 8.5}, "bulk_modulus_GPa": {"HSE06": 258, "DD-r²SCAN": 277, "r²SCAN": 255}, "elastic_constants_in_HSE06_GPa": {"C11": 500, "C12": 166, "C13": 121, "C14": 21, "C24": -21, "C33": 503, "C44": 150, "C56": 21, "C66": 167}, "band_gap_eV": {"HSE06": 8.17, "DD-r²SCAN": 10.51, "r²SCAN": 7.15}, "gap_under_pressure_meV_per_GPa": {"HSE06": 51.3, "DD-r²SCAN": 50.2, "r²SCAN": 49.6, "G₀W₀": 56.8}, "dipole_to_add_per_unit_charge_for_the_conduction_band_in_HSE06_eV": [17.6, 17.6, 5.3, 0.0, 0.0, 0.0]}, "states": [{"charge": 2, "net_spin_μB": 1, "structure_in_HSE06": {"point_group_within_0.04_Å": "1", "in_words": "One Cl has 4 Al at 2.14 to 2.29 Å, and lies 0.15 Å from a site of O, which in the perfect crystal has 4 neighbours at a mean 1.91 Å. A site of O, which in the perfect crystal has 4 neighbours at a mean 1.91 Å, is empty, with 4 Al at 1.97 to 2.17 Å from its middle. The host's other largest moves are Al by 0.43 Å and Al by 0.32 Å. The largest moments, in μB, are 0.21 on Al, 0.17 on Al and 0.12 on Al.", "nearest_atoms_Å": ["Cl -0.74 0.04 1.05", "Al 2.48 0.08 -1.96", "Al 0.06 1.70 -0.23", "Al 0.00 -1.39 -2.51", "Al 0.10 -1.72 0.18", "Al -2.64 0.03 2.11", "Al 0.03 1.55 2.60"]}, "Bader_charges_and_volumes_in_HSE06": "Cl -0.97 e and 17.1 Å³; the perfect host's Al +2.59 e and 3.1 Å³; the perfect host's O -1.72 e and 12.0 Å³", "elastic_dipole_eV": {"HSE06": [14.5, 19.2, 30.2, 3.6, -7.0, 2.0], "DD-r²SCAN": [15.3, 20.4, 31.5, 3.8, -7.4, 2.2], "r²SCAN": [14.6, 19.4, 30.6, 3.6, -6.9, 2.0]}, "relaxation_volume_Å3": {"HSE06": 13.4, "DD-r²SCAN": 13.1, "r²SCAN": 13.7}, "relaxation_volume_with_the_Fermi_level_at_the_conduction_band_Å3": {"HSE06": 29.9, "DD-r²SCAN": 29.2, "r²SCAN": 29.6}, "slopes_of_the_formation_energy": {"meV_per_%_of_biaxial_strain": {"(0 0 1)": {"HSE06": -191, "DD-r²SCAN": -206, "r²SCAN": -195}}, "meV_per_%_of_strain_under_uniaxial_stress": {"[1 0 0]": {"HSE06": -29, "DD-r²SCAN": -33, "r²SCAN": -31}, "[0 1 0]": {"HSE06": -52, "DD-r²SCAN": -56, "r²SCAN": -54}, "[1 1 0]": {"HSE06": -120, "DD-r²SCAN": -129, "r²SCAN": -122}}}}, {"charge": 1, "net_spin_μB": 0, "structure_in_HSE06": {"point_group_within_0.1_Å": "1", "in_words": "One Cl has 4 Al at 2.15 to 2.29 Å, and lies 0.21 Å from a site of O, which in the perfect crystal has 4 neighbours at a mean 1.91 Å. A site of O, which in the perfect crystal has 4 neighbours at a mean 1.91 Å, is empty, with 1 Al at 1.42 Å and 3 Al at 1.89 to 2.06 Å from its middle. The host's other largest moves are Al by 0.63 Å and Al by 0.31 Å.", "nearest_atoms_Å": ["Cl 1.11 0.73 0.02", "Al -0.93 0.45 0.74", "Al -2.79 -0.64 -0.88", "Al -0.39 -2.05 -1.38", "Al -0.37 -2.08 1.35", "Al 2.10 -0.86 -1.02", "Al 1.98 2.24 1.46", "Al 2.07 2.20 -1.45"]}, "Bader_charges_and_volumes_in_HSE06": "Cl -0.95 e and 16.7 Å³", "elastic_dipole_eV": {"HSE06": [12.2, 16.1, 21.0, 4.3, -5.2, -1.1], "DD-r²SCAN": [13.0, 17.1, 22.1, 4.5, -5.8, -1.1], "r²SCAN": [12.3, 16.2, 21.4, 4.3, -5.3, -1.1]}, "relaxation_volume_Å3": {"HSE06": 10.3, "DD-r²SCAN": 10.2, "r²SCAN": 10.5}, "relaxation_volume_with_the_Fermi_level_at_the_conduction_band_Å3": {"HSE06": 18.5, "DD-r²SCAN": 18.2, "r²SCAN": 18.5}, "slopes_of_the_formation_energy": {"meV_per_%_of_biaxial_strain": {"(0 0 1)": {"HSE06": -181, "DD-r²SCAN": -195, "r²SCAN": -185}}, "meV_per_%_of_strain_under_uniaxial_stress": {"[1 0 0]": {"HSE06": -30, "DD-r²SCAN": -34, "r²SCAN": -32}, "[0 1 0]": {"HSE06": -84, "DD-r²SCAN": -89, "r²SCAN": -86}, "[1 1 0]": {"HSE06": -76, "DD-r²SCAN": -83, "r²SCAN": -78}}}}, {"charge": 0, "net_spin_μB": 1, "structure_in_HSE06": {"point_group_within_0.04_Å": "1", "in_words": "One Cl has 4 Al at 2.16 to 2.33 Å, and lies 0.28 Å from a site of O, which in the perfect crystal has 4 neighbours at a mean 1.91 Å. One Al lies between the sites, with 2 O at 1.84 to 1.92 Å, 1 Cl at 2.27 Å and 2 Al at 2.43 to 2.56 Å. A site of Al, which in the perfect crystal has 6 neighbours at a mean 1.91 Å, is empty, with 1 Cl at 1.62 Å, 2 O at 1.88 to 1.97 Å and 2 O at 2.14 to 2.18 Å from its middle. A site of O, which in the perfect crystal has 4 neighbours at a mean 1.91 Å, is empty, with 3 Al at 1.94 to 2.05 Å from its middle. The largest moments, in μB, are 0.25 on Al, 0.18 on Al and 0.16 on Al.", "nearest_atoms_Å": ["Al 0.37 0.64 0.14", "Cl -0.32 -1.49 -0.26", "O 1.16 1.07 1.75", "O 2.09 -0.05 -0.39", "Al -1.95 1.16 -1.64", "Al 0.49 2.60 -1.29", "Al -1.98 1.04 1.04", "O 1.20 -1.61 1.95", "Al -2.19 -1.60 -1.33", "O -1.13 -0.25 1.99", "Al 0.53 -3.04 1.13", "Al 0.46 -3.08 -1.75"]}, "elastic_dipole_eV": {"HSE06": [23.9, 21.2, 21.8, -4.1, 1.2, 2.7], "DD-r²SCAN": [25.4, 22.2, 23.0, -4.3, 1.3, 2.8], "r²SCAN": [23.9, 21.0, 21.8, -4.0, 1.3, 2.7]}, "relaxation_volume_Å3": {"HSE06": 13.9, "DD-r²SCAN": 13.6, "r²SCAN": 13.9}, "slopes_of_the_formation_energy": {"meV_per_%_of_biaxial_strain": {"(0 0 1)": {"HSE06": -346, "DD-r²SCAN": -366, "r²SCAN": -346}}, "meV_per_%_of_strain_under_uniaxial_stress": {"[1 0 0]": {"HSE06": -147, "DD-r²SCAN": -157, "r²SCAN": -149}, "[0 1 0]": {"HSE06": -81, "DD-r²SCAN": -85, "r²SCAN": -81}, "[1 1 0]": {"HSE06": -137, "DD-r²SCAN": -144, "r²SCAN": -137}}}}], "levels": [{"transition": "(+2/+1)", "notes": ["These charges' lowest forms are different centres, on unlike sites, along unlike axes or with their parts exchanged. So this level and its shifts hold only if the defect can move from one to the other."], "above_the_valence_band_eV": {"HSE06": 3.55, "DD-r²SCAN": 4.73, "r²SCAN": 2.82}, "growth_of_its_distance_from_the_valence_band_meV_per_GPa": {"HSE06": -20, "DD-r²SCAN": -18, "r²SCAN": -20}, "growth_of_its_distance_from_the_conduction_band_meV_per_GPa": {"HSE06": 71, "DD-r²SCAN": 69, "r²SCAN": 69}}, {"transition": "(+1/0)", "above_the_valence_band_eV": {"HSE06": 6.67, "DD-r²SCAN": 7.89, "r²SCAN": 5.81}, "growth_of_its_distance_from_the_valence_band_meV_per_GPa": {"HSE06": 22, "DD-r²SCAN": 22, "r²SCAN": 21}, "growth_of_its_distance_from_the_conduction_band_meV_per_GPa": {"HSE06": 29, "DD-r²SCAN": 29, "r²SCAN": 28}}], "agreement_of_the_methods": "Each of the defect's volumes and slopes has 3 methods. Of the 21 that aren't close to zero, they agree on every sign, and their range is a median 6% of the largest size. They agree on the order of the charges' volumes.", "series_in_HSE06": {"hydrostatic_pressure": {"volume_change_%": [-1.5, 0.0, 1.5], "pressure_GPa": [3.99, 0.0, -3.74], "band_gap_eV": [8.369, 8.17, 7.973], "charge_+2": {"change_in_formation_energy_meV": [323, 0, -322], "the_same_at_the_conduction_band_meV": [721, 0, -716], "mean_distance_from_Cl_to_its_4_nearest_Al_Å": [2.198, 2.211, 2.225], "mean_distance_from_an_empty_site_of_O_to_its_neighbours_Å": [2.059, 2.076, 2.093]}, "charge_+1": {"change_in_formation_energy_meV": [247, 0, -249], "the_same_at_the_conduction_band_meV": [446, 0, -446], "mean_distance_from_Cl_to_its_4_nearest_Al_Å": [2.206, 2.219, 2.233], "mean_distance_from_an_empty_site_of_O_to_its_neighbours_Å": [1.834, 1.847, 1.86]}, "charge_0": {"change_in_formation_energy_meV": [333, 0, -336], "mean_distance_from_Cl_to_its_4_nearest_Al_Å": [2.239, 2.253, 2.267], "mean_distance_from_an_empty_site_of_O_to_its_neighbours_less_any_that_has_left_its_site_Å": [1.985, 2.0, 2.016]}, "(+2/+1)_between_different_centres_above_the_valence_band_eV": [3.472, 3.547, 3.621], "(+1/0)_above_the_valence_band_eV": [6.755, 6.669, 6.582]}, "biaxial_strain_on_(0 0 1)": {"strain_%": [-2.0, -1.0, 0.0, 1.0, 2.0], "stress_GPa": [-13.01, -6.29, 0.0, 5.88, 11.37], "volume_change_per_unit_strain": 1.52, "band_gap_eV": [8.594, 8.408, 8.17, 7.843, 7.519], "rise_of_the_valence_top_beyond_its_mean_slope_meV": [222, 88, 0, -2, -6], "charge_+2": {"change_in_formation_energy_meV": [800, 358, 0, -197, -410], "the_same_at_the_conduction_band_meV": [1648, 834, 0, -851, -1712], "mean_distance_from_Cl_to_its_4_nearest_Al_Å": [2.182, 2.196, 2.211, 2.227, 2.242], "mean_distance_from_an_empty_site_of_O_to_its_neighbours_Å": [2.035, 2.055, 2.076, 2.097, 2.118]}, "charge_+1": {"change_in_formation_energy_meV": [568, 264, 0, -186, -384], "the_same_at_the_conduction_band_meV": [992, 502, 0, -513, -1035], "mean_distance_from_Cl_to_its_4_nearest_Al_Å": [2.19, 2.204, 2.219, 2.234, 2.25], "mean_distance_from_an_empty_site_of_O_to_its_neighbours_Å": [1.82, 1.833, 1.847, 1.861, 1.875]}, "charge_0": {"change_in_formation_energy_meV": [628, 332, 0, -358, -736], "mean_distance_from_Cl_to_its_4_nearest_Al_Å": [2.224, 2.238, 2.253, 2.269, 2.285], "mean_distance_from_an_empty_site_of_O_to_its_neighbours_less_any_that_has_left_its_site_Å": [1.971, 1.986, 2.0, 2.015, 2.03]}, "(+2/+1)_between_different_centres_above_the_valence_band_eV": [3.315, 3.453, 3.547, 3.558, 3.573], "(+1/0)_above_the_valence_band_eV": [6.729, 6.736, 6.669, 6.497, 6.318]}, "uniaxial_stress_along_[1 0 0]_unless_another_is_named": {"strain_%": [-1.0, 0.0, 1.0], "stress_GPa": [-4.3, 0.0, 4.23], "volume_change_per_unit_strain": 0.53, "band_gap_eV": [8.242, 8.17, 8.053], "rise_of_the_valence_top_beyond_its_mean_slope_meV": [40, 0, 0], "charge_+2": {"direction": ["[1 0 0]", null, "[1 1 0]"], "change_in_formation_energy_meV": [108, 0, -125], "the_same_at_the_conduction_band_meV": [252, 0, -359], "mean_distance_from_Cl_to_its_4_nearest_Al_Å": [2.209, 2.211, 2.22], "mean_distance_from_an_empty_site_of_O_to_its_neighbours_Å": [2.072, 2.076, 2.087]}, "charge_+1": {"direction": ["[1 0 0]", null, "[0 1 0]"], "change_in_formation_energy_meV": [68, 0, -86], "the_same_at_the_conduction_band_meV": [140, 0, -203], "mean_distance_from_Cl_to_its_4_nearest_Al_Å": [2.215, 2.219, 2.223], "mean_distance_from_an_empty_site_of_O_to_its_neighbours_Å": [1.842, 1.847, 1.856]}, "charge_0": {"direction": ["[0 1 0]", null, "[1 0 0]"], "change_in_formation_energy_meV": [78, 0, -152], "mean_distance_from_Cl_to_its_4_nearest_Al_Å": [2.244, 2.253, 2.255], "mean_distance_from_an_empty_site_of_O_to_its_neighbours_less_any_that_has_left_its_site_Å": [2.0, 2.0, 2.009]}, "(+2/+1)_between_different_centres_above_the_valence_band_eV": [3.507, 3.547, 3.586], "(+1/0)_above_the_valence_band_eV": [6.679, 6.669, 6.603]}}, "run_times": ["HSE06 relaxation and search for lower states of the perfect supercell, in the DFT code (190 atoms): 35 s on one H200.", "HSE06 relaxation and search for lower states, in the DFT code, 3 runs (189 atoms): 22 to 28 s each on one H200.", "HSE06 relaxations and searches for lower states under strain of the perfect supercell, in the DFT code (190 atoms): 43 s on one H100.", "HSE06 relaxations and searches for lower states under strain of the perfect supercell, in the DFT code, 4 runs (190 atoms): 38 to 74 s each on one H200.", "HSE06 relaxations and searches for lower states under strain, in the DFT code, 3 runs (189 atoms): 133 to 141 s each on one H200.", "DD-r²SCAN relaxation and search for lower states of the perfect supercell, in the DFT code (190 atoms): 36 s on one H200.", "DD-r²SCAN relaxation and search for lower states, in the DFT code, 3 runs (189 atoms): 32 to 46 s each on one H200.", "r²SCAN relaxation and search for lower states of the perfect supercell, in the DFT code (190 atoms): 118 s on 8 vCPUs (AMD EPYC).", "r²SCAN relaxation and search for lower states, in the DFT code, 3 runs (189 atoms): 145 to 329 s each on 8 vCPUs (AMD EPYC, Intel Xeon)."]}